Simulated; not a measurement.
{"series": "Wet etching by HF with acetic acid, with 3 further water molecules: Si–SiH₃, with H or OH on the centre", "what_changes": "the number of OH groups on the centre", "about": "These values are gathered from the members' own records, and the series may have further members that aren't given here. A pair of members is compared in the methods that have both. The methods disagree on it if two put it in opposite orders, each by more than any stated margin, and it's otherwise too close to tell if one is within that margin. Signs are counted likewise. A percentage is null where the mean size is within the margin. Agreement between methods doesn't show that they're right.", "quantities": [{"quantity": "the free-energy barrier at 25 °C, in kJ/mol, as the largest rise from the separate reactants, their complex or an intermediate", "methods_and_checks": ["Each cluster is a free molecule, whose name gives the bond that breaks after a dash, or as atoms 1 and 2 of its SMILES, and one step's rate isn't a film's etch rate. The functionals' values are def2-TZVPD single points by PySCF 2.15.1, in SMD water unless another continuum is named, on B3LYP-D4's structures, which a learned potential proposed, and with B3LYP-D4's vibrations. Any CCSD(T) is Psi4 1.11's DLPNO, with MP2's correction to the basis limit and ωB97M-V's solvation. The separate reactants are the cluster alone, and the etchant with its waters, each at 1 mol/L but for water, which is pure. Every method's barrier is along the path whose top is the lowest found by ωB97M-V, though it may start from a minimum beside that path, and every method's highest free energy is on that same path, which needn't be the lowest by the other methods. These calculations missed their check against measurements. ωB97M-V's barriers are 13 kJ/mol (17%) off on average for molecules in water, and order 49 of 53 clearly different pairs rightly, but its differences are about as far off as the measured ones are large. Against films' etch rates it's 27 kJ/mol (30%) off for Si, Ge and their compounds, and 44 (54%) too low for metals' oxides. It orders only 24 of 35 clear pairs of films rightly, and wrongly makes nitride faster than silica in dilute HF, and Ge slower than Si in H₂O₂.", "The etchant's parts start together, and the cost of bringing them together from a dilute bath is left out."], "members": [{"member": "SiH₃–SiH₃", "note": "Direct. Its zero leaves out the coming together of C₂H₄O₂ and HF from a dilute bath, whose free energy is +5 kJ/mol by ωB97M-V at 1 mol/L, from three waters round each.", "ωB97M-V": 103.1, "PBE0-D3(BJ)": 110.6, "r²SCAN-D4": 105.3, "LC-ωPBE-D3(BJ)": 118.7, "CCSD(T)": 114.0, "ωB97M-V in C-PCM": 109.4}, {"member": "Si(OH)₃–SiH₃", "note": "Associative. Its zero leaves out the coming together of C₂H₄O₂ and HF from a dilute bath, whose free energy is +5 kJ/mol by ωB97M-V at 1 mol/L, from three waters round each.", "ωB97M-V": 68.1, "PBE0-D3(BJ)": 70.1, "r²SCAN-D4": 67.2, "LC-ωPBE-D3(BJ)": 87.4, "ωB97M-V in C-PCM": 78.5}], "agreement": {"margin": 4.0, "all methods": {"on_each_member's_sign": {"agree": 2, "disagree": 0}, "on_each_pair's_order": {"agree": 1, "disagree": 0}}, "PBE0-D3(BJ) against ωB97M-V": {"on_each_member's_sign": {"agree": 2, "disagree": 0}, "on_each_pair's_order": {"agree": 1, "disagree": 0}, "mean_difference": 4.75, "mean_absolute_difference_as_percent_of_the_mean_size": 5.5, "mean_absolute_difference_in_changes_between_members_as_percent_of_their_mean_size": 15.7}, "r²SCAN-D4 against ωB97M-V": {"on_each_member's_sign": {"agree": 2, "disagree": 0}, "on_each_pair's_order": {"agree": 1, "disagree": 0}, "mean_difference": 0.65, "mean_absolute_difference_as_percent_of_the_mean_size": 1.8, "mean_absolute_difference_in_changes_between_members_as_percent_of_their_mean_size": 8.9}, "LC-ωPBE-D3(BJ) against ωB97M-V": {"on_each_member's_sign": {"agree": 2, "disagree": 0}, "on_each_pair's_order": {"agree": 1, "disagree": 0}, "mean_difference": 17.5, "mean_absolute_difference_as_percent_of_the_mean_size": 20.4, "mean_absolute_difference_in_changes_between_members_as_percent_of_their_mean_size": 10.6}, "ωB97M-V in C-PCM against ωB97M-V": {"on_each_member's_sign": {"agree": 2, "disagree": 0}, "on_each_pair's_order": {"agree": 1, "disagree": 0}, "mean_difference": 8.35, "mean_absolute_difference_as_percent_of_the_mean_size": 9.8, "mean_absolute_difference_in_changes_between_members_as_percent_of_their_mean_size": 11.7}}}, {"quantity": "the path's highest free energy above the separate reactants at 25 °C, in kJ/mol", "methods_and_checks": ["Each cluster is a free molecule, whose name gives the bond that breaks after a dash, or as atoms 1 and 2 of its SMILES, and one step's rate isn't a film's etch rate. The functionals' values are def2-TZVPD single points by PySCF 2.15.1, in SMD water unless another continuum is named, on B3LYP-D4's structures, which a learned potential proposed, and with B3LYP-D4's vibrations. Any CCSD(T) is Psi4 1.11's DLPNO, with MP2's correction to the basis limit and ωB97M-V's solvation. The separate reactants are the cluster alone, and the etchant with its waters, each at 1 mol/L but for water, which is pure. Every method's barrier is along the path whose top is the lowest found by ωB97M-V, though it may start from a minimum beside that path, and every method's highest free energy is on that same path, which needn't be the lowest by the other methods. These calculations missed their check against measurements. ωB97M-V's barriers are 13 kJ/mol (17%) off on average for molecules in water, and order 49 of 53 clearly different pairs rightly, but its differences are about as far off as the measured ones are large. Against films' etch rates it's 27 kJ/mol (30%) off for Si, Ge and their compounds, and 44 (54%) too low for metals' oxides. It orders only 24 of 35 clear pairs of films rightly, and wrongly makes nitride faster than silica in dilute HF, and Ge slower than Si in H₂O₂.", "The etchant's parts start together, and the cost of bringing them together from a dilute bath is left out."], "members": [{"member": "SiH₃–SiH₃", "ωB97M-V": 103.1, "PBE0-D3(BJ)": 110.6, "r²SCAN-D4": 105.3, "LC-ωPBE-D3(BJ)": 118.7, "CCSD(T)": 114.0, "ωB97M-V in C-PCM": 109.4}, {"member": "Si(OH)₃–SiH₃", "ωB97M-V": 68.1, "PBE0-D3(BJ)": 70.1, "r²SCAN-D4": 67.2, "LC-ωPBE-D3(BJ)": 87.4, "ωB97M-V in C-PCM": 78.5}], "agreement": {"margin": 4.0, "all methods": {"on_each_member's_sign": {"agree": 2, "disagree": 0}, "on_each_pair's_order": {"agree": 1, "disagree": 0}}, "PBE0-D3(BJ) against ωB97M-V": {"on_each_member's_sign": {"agree": 2, "disagree": 0}, "on_each_pair's_order": {"agree": 1, "disagree": 0}, "mean_difference": 4.75, "mean_absolute_difference_as_percent_of_the_mean_size": 5.5, "mean_absolute_difference_in_changes_between_members_as_percent_of_their_mean_size": 15.7}, "r²SCAN-D4 against ωB97M-V": {"on_each_member's_sign": {"agree": 2, "disagree": 0}, "on_each_pair's_order": {"agree": 1, "disagree": 0}, "mean_difference": 0.65, "mean_absolute_difference_as_percent_of_the_mean_size": 1.8, "mean_absolute_difference_in_changes_between_members_as_percent_of_their_mean_size": 8.9}, "LC-ωPBE-D3(BJ) against ωB97M-V": {"on_each_member's_sign": {"agree": 2, "disagree": 0}, "on_each_pair's_order": {"agree": 1, "disagree": 0}, "mean_difference": 17.5, "mean_absolute_difference_as_percent_of_the_mean_size": 20.4, "mean_absolute_difference_in_changes_between_members_as_percent_of_their_mean_size": 10.6}, "ωB97M-V in C-PCM against ωB97M-V": {"on_each_member's_sign": {"agree": 2, "disagree": 0}, "on_each_pair's_order": {"agree": 1, "disagree": 0}, "mean_difference": 8.35, "mean_absolute_difference_as_percent_of_the_mean_size": 9.8, "mean_absolute_difference_in_changes_between_members_as_percent_of_their_mean_size": 11.7}}}]}